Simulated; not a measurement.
{"formula": "FrAuSe2", "space_group": "P4/mbm", "property": "relaxed structure and formation energy", "method": {"name": "r²SCAN+rVV10", "program": "dft", "known_error": "On compounds with a large volume per atom in our tests, it missed measured formation enthalpies by 0.06 eV per atom and volumes by 1.7% on average."}, "notes": ["A learned potential took the relaxation's first steps, and DFT finished it. No distortion of lower symmetry was looked for, except any that an order of spins or orbitals brings, so the crystal may be unstable against one.", "The values with spin–orbit coupling rest on a further run, with no atom moved. All the others leave it out.", "The hull is built from a list of measured and predicted phases of these elements, in the same method. Most of those were relaxed by a learned potential and then loosely by DFT, which in a few left the potential's cell as it was.", "The formation energy is relative to bcc Fr (a calculated form, as the solid has never been made), fcc Au and trigonal Se.", "Nearly all the compounds of Fr from which the hull is built are copies of like elements' compounds, so a missing competing phase is likelier than usual.", "Francium has no stable isotope, so this crystal is radioactive."], "caution": "Some of these results are doubtful; see the notes after them.", "structure": {"cell": {"a": 8.35, "c": 3.773}, "sites": [["Fr", "2a", 0, 0, 0], ["Au", "2d", 0, 0.5, 0], ["Se", "4h", 0.1381, 0.6381, 0.5]], "relaxed_in": "r²SCAN+rVV10", "before_relaxation": {"source": "a guess, made by putting other elements into another crystal's structure, with its cell estimated from like compounds, by learned potentials and a fit to DFT's volumes", "space_group": "P4/mbm", "cell": {"a": 8.521, "c": 3.812}, "sites": [["Fr", "2a", 0, 0, 0], ["Au", "2d", 0, 0.5, 0], ["Se", "4h", 0.1388, 0.6388, 0.5]]}}, "values": {"formation_energy_eV_per_atom": -0.67, "energy_above_hull_meV_per_atom": 0, "band_gap_eV": 0.94, "gap_is_direct": false, "least_direct_gap_eV": 1.36, "density_g_per_cm3": 7.3, "volume_Å3_per_atom": 32.89, "magnetic_order": "none", "formation_energy_with_spin_orbit_eV_per_atom": -0.678, "band_gap_with_spin_orbit_eV": 0.92, "least_direct_gap_with_spin_orbit_eV": 1.33, "dimensions_of_bonding": 3, "is_polar": false, "nearest_neighbours_Å": {"Au–Se": 2.49, "Fr–Se": 3.74}, "neighbours": {"Fr": "8 Se at 3.74 Å [FrSe₈ cube]", "Au": "4 Se at 2.49 Å [AuSe₄ square, angles 82 to 98°]", "Se": "2 Au at 2.49 Å (98° apart) and 4 Fr at 3.74 Å"}, "shortest_distances_of_other_pairs_Å": {"Fr–Fr": 3.77, "Au–Au": 3.77}, "lowest_mixture_of_other_formulas": [{"formula": "Fr2Au2Se3", "space_group": "C2/c", "share_of_atoms": 0.583, "formation_energy_eV_per_atom": -0.734, "structure_is_by_analogy": true}, {"formula": "FrAuSe3", "space_group": "C2/c", "share_of_atoms": 0.417, "formation_energy_eV_per_atom": -0.543, "structure_is_by_analogy": true}], "energy_above_that_mixture_meV_per_atom": -15}, "notes_on_the_results": {"notes": ["Through its 4 Se, Au shares edges with 2 Au. That count leaves out Fr.", "Another structure of this formula, one built by analogy with a form of NaAuSe₂, in space group P2_1/c, lies 12 meV per atom above the crystal.", "The relaxed crystal is itself among the listed phases, one built by analogy with a form of KAuSe₂.", "No moments survive from a start with parallel spins.", "The band gap is indirect, from M to a point near k = (0.5, 0.49, 0.24). The least direct gap lies at a point near k = (0.5, 0.5, 0.2). Here k is in the reciprocal axes of the conventional cell.", "At its size, the gap in r²SCAN+rVV10 is typically 20 to 40% too narrow, by our tests, and can be under half the real one."]}, "run_times": {"relaxation_and_ground_state": ["The learned potential PET-MAD, first guess at the structure, which DFT may not use (8 atoms): 12 s on 4 vCPUs (AMD EPYC).", "r²SCAN+rVV10 single point, 3 runs (8 atoms): from 29 s (160 k-points) to 62 s (32 k-points, spin-polarised) on 4 vCPUs (Intel Xeon), summing to 2.1 min.", "r²SCAN+rVV10 relaxation (8 atoms, 72 k-points, 6 steps): 82 s on 4 vCPUs (Intel Xeon).", "r²SCAN+rVV10 single point with band energies (8 atoms, 80 k-points, bands at 73 k-points): 8 s on 16 vCPUs (AMD EPYC).", "r²SCAN+rVV10 single point with band energies, 2 runs (8 atoms, 80 k-points): 33 s (bands at 12 k-points) and 36 s (bands at 20 k-points) on 4 vCPUs (Intel Xeon).", "r²SCAN+rVV10+SOC single point with band energies (8 atoms, 63 k-points, bands at 13 k-points): 63 s on 16 vCPUs (Intel Xeon).", "Together these used 38 vCPU-minutes."]}}